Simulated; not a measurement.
{"material": "P4/mmm CoPt(100) on Pbca ZnSb(100)", "family": "metals on semiconductors and insulators", "design": {"substrate": "ZnSb", "film": "CoPt", "fit": 1}, "method": "One abrupt interface between two stoichiometric slabs in vacuum, at 0 K, with the film strained to the substrate. Indices are on the axes of each space group's standard setting. Each crystal was relaxed beforehand in r²SCAN+rVV10 in VASP. The learned potential PET-MAD ranked its faces and endings, and with D3 chose the arrangement, and but for magnetic metals and some other magnets set the film's thinning and inner displacements and each slab's far face, which DFT holds as they are. r²SCAN+rVV10 in our DFT code (PAW, 480 eV, dipole correction) relaxed up to 6 Å on each side of the interface, and the same atoms of each slab alone, for up to three pairs of endings. The values are those of the pair with the highest work of separation less the cost of its two cuts, which is the potential's less what the bare slabs gain in DFT. Band edges are those of the unstrained bulk crystals in HSE06, plus any spin–orbit shift, lined up by the atoms' potentials in each slab's middle, and followed to the interface along any field there. The spin–orbit shifts of ZnSb are from r²SCAN in VASP.", "check_against_measurements": {"summary": "The barriers were compared with published measurements on 249 pairs, whatever face was measured and with a pair's two barriers related by its measured gap, and were 0.45 eV off for electrons and 0.53 for holes (root mean square), with the largest misses on wide gaps. Their differences between two substrates under one metal beat predicting none, though for electrons only narrowly without the gaps of over 5 eV, but those between two metals on one substrate didn't: they were 0.44 eV off against 0.38, though 70% of those measured at 0.2 eV or more had the right sign. The works were compared with those of 62 pairs, mostly from liquid drops on ceramics or glass and then raised by 28% (the median by which the solid metals' calculated surface energies exceed their liquids' measured surface tensions), and were 0.76 J/m² too high on average, most of all on nitrides, SiC and diamond, and their differences were worse than predicting none (1.04 against 0.54 J/m²). The dipole is unchecked. Where two metals' barriers were calculated to differ by 0.65 eV or more, the measured difference was typically a third of that, so a ranking of metals is the calculation's, and may not hold in real contacts. The 25 electron barriers that were calculated at 0.6 eV or less, with 1.5 eV or more for holes, were 0.5 eV too low on average. About a fifth of the library was added after this comparison: most of its magnets, ordered alloys and semimetals, every crystal of over 24 atoms, and those with Pr, Nd or a noble gas. Eleven electron barriers with those metals, seven of them Cr's, were then 0.77 eV off, or 0.43 without Cr on BN, which was 2.2 eV too low. Three more were stopped unfinished.", "properties": {"electron barrier": {"bar": "missed, with an error in a change of substrate of 0.63 eV, against a bar of 0.40 and 1.31 for predicting no change", "least_change_taken_as_resolved": "0.65 eV"}, "hole barrier": {"bar": "missed, with an error in a change of substrate of 0.80 eV, against a bar of 0.40 and 1.71 for predicting no change", "least_change_taken_as_resolved": "0.8 eV"}}, "failed": {"a barrier's change between two metals on one substrate": "an error of 0.44 eV, against a bar of 0.40 and 0.38 for predicting no change", "work of separation": "an error in a change of 1.04 J/m², against a bar of 0.45 and 0.54 for predicting no change"}}, "known_limit": "Against measurements of liquid metals on crystals with a gap, this method's works of separation did worse than predicting no change. They are those of ideal, clean faces, and can be many times the measured ones, above all on diamond, SiC and nitrides.", "warnings": ["Nothing tests how far the two crystals would react in time, or whether this interface could be grown. Other faces, endings or oxygen contents can give very different values."], "caution": "Some of these results are doubtful; see the notes after them.", "substrate": {"formula": "ZnSb", "space_group": "Pbca", "lattice_lengths_A": [6.194, 7.691, 8.097], "face": "(100)", "cells_in_the_ending": 1, "outer_planes_before_relaxing": "Sb₂, Zn₂ at 0.6 Å, Zn₂ at 1.1 Å, Sb₂ at 1.8 Å", "on_the_relaxed_bare_face": "each element's outermost atom lies at a depth of 0.0 Å for Sb and 1.3 Å for Zn", "hse06_gap_eV": 0.57, "r2scan_rvv10_gap_without_spin_orbit_coupling_eV": 0.43, "spin_orbit_coupling_included": true, "bare_ionisation_energy_eV": 4.74, "bare_electron_affinity_eV": 4.16}, "film": {"formula": "CoPt", "space_group": "P4/mmm", "lattice_lengths_A": [2.672, 2.672, 3.711], "face": "(100)", "cells_in_the_ending": 1, "outer_planes_before_relaxing": "Pt, Co at 1.3 Å, Pt at 2.7 Å", "on_the_relaxed_bare_face": "each element's outermost atom lies at a depth of 0.0 Å for Pt and 1.3 Å for Co", "note": "The lattice lengths are the unstrained crystal's, and the bare levels the strained film's.", "bare_work_function_eV": 4.75}, "fit": "6 cells of CoPt(100) on 1 of ZnSb(100), with [001] along [010], in 62.3 Å² and 124 atoms; the film is strained by +3.6% and +1.0% in the plane and −2.5% along its normal", "values": {"electron_barrier_eV": 0.51, "hole_barrier_eV": 0.07, "work_of_separation_J_per_m2": 2.82, "shortest_distance_across_A": 2.49, "interface_dipole_eV": 0.08}, "standard_errors": {"work_of_separation_J_per_m2": 0.41, "electron_barrier_eV": 0.21, "hole_barrier_eV": 0.21, "interface_dipole_eV": 0.23, "shortest_distance_across_A": 0.01}, "definitions": {"electron_barrier_eV": "The substrate's conduction edge less the Fermi level.", "hole_barrier_eV": "The Fermi level less the substrate's valence edge.", "work_of_separation_J_per_m2": "The energy to part the interface into two relaxed slabs, with the film still strained.", "shortest_distance_across_A": "The shortest distance between an atom of the substrate and one of the film.", "interface_dipole_eV": "How far joining raises the film's levels against the substrate's, from where a common vacuum level puts them.", "standard_errors": "Rough allowances for tied endings, a field in a slab, charge in r²SCAN's bands or a semimetal's gap on the k-mesh. They aren't statistical, and leave out the method's own error."}, "search": ["the learned potential PET-MAD, with D3's dispersion, relaxed 32 placings of 2 pairs of endings, and has a work of separation of 3.40 J/m² for this one", "ZnSb ends, before relaxing and in one cell of its face, in Sb₂, Zn₂ at 0.6 Å, Zn₂ at 1.1 Å, Sb₂ at 1.8 Å", "CoPt ends, before relaxing and in one cell of its face, in Pt, Co at 1.3 Å, Pt at 2.7 Å", "CoPt's (100) is (110) on the fcc-like axes that are often used for it", "the potential has no spin, and was given Ni in place of Co", "in the search, ferromagnetic CoPt kept its bulk's structure throughout"], "other_endings": ["in the same DFT with CoPt ending in Co, Pt at 1.3 Å, Co at 2.7 Å, which ranks 0.40 J/m² behind: electron barrier 0.62 eV, hole barrier −0.04 eV, dipole −0.15 eV and work of separation 1.99 J/m², with a bare work function of 4.62 eV for CoPt and Co–Zn nearest across (its joined cell's furthest atom, of Zn, moved 2.97 Å; less sure, for charge in r²SCAN's own bands, a negative barrier and a rearranged joined cell)", "another pair of endings ties with the first, in this ranking or in the potential's alone, so its values could have come first"], "bonding": "shortest distance across 2.49 Å (Pt–Zn, the film's atom first); contacts within 1.17 times their covalent radii and 0.7 Å of both atoms' shortest: Pt–Zn 22.5 per nm² at 2.49–2.85 Å, Co–Zn 4.8 per nm² at 2.62–2.81 Å, Pt–Sb 16.1 per nm² at 2.66–2.88 Å, Co–Sb 3.2 per nm² at 2.75–2.77 Å", "structure": {"cell_A": [[7.692, 0.0, 0.0], [0.0, 8.097, 0.0], [0.0, 0.0, 50.4]], "symbols": "Sb Sb Zn Zn Zn Zn Sb Sb Sb Sb Zn Zn Zn Zn Sb Sb Sb Sb Zn Zn Zn Zn Sb Sb Sb Sb Zn Zn Zn Zn Sb Sb Sb Sb Zn Zn Zn Zn Sb Sb Sb Sb Zn Zn Zn Zn Sb Sb Sb Sb Zn Zn Zn Zn Sb Sb Sb Sb Zn Zn Zn Zn Sb Sb Co Pt Co Pt Co Pt Co Pt Co Pt Co Pt Co Pt Co Pt Co Pt Co Pt Co Pt Co Pt Co Pt Co Pt Co Pt Co Pt Co Pt Co Pt Co Pt Co Pt Co Pt Co Pt Co Pt Co Pt Co Pt Co Pt Co Pt Co Pt Co Pt Co Pt", "substrate_atoms": 64, "positions_from_the_learned_potential_A": [[4.52, 4.88, 6.95], [7.01, 0.85, 6.96], [0.89, 2.4, 8.28], [2.95, 6.44, 8.27], [6.51, 5.24, 8.61], [5.02, 1.19, 8.62], [3.3, 3.21, 8.91], [0.54, 7.26, 8.91], [4.5, 7.26, 10.35], [7.04, 3.21, 10.35], [0.8, 1.01, 11.01], [3.04, 5.05, 11.01], [6.89, 7.06, 11.46], [4.65, 3.01, 11.46], [3.21, 0.89, 12.12], [0.64, 4.93, 12.12], [4.49, 4.93, 13.45], [7.05, 0.89, 13.45], [0.81, 3.02, 14.09], [3.04, 7.07, 14.09], [6.88, 5.07, 14.58], [4.65, 1.02, 14.58], [3.21, 3.16, 15.22], [0.64, 7.21, 15.22], [4.49, 7.21, 16.55], [7.05, 3.16, 16.55], [0.81, 1.02, 17.19], [3.04, 5.07, 17.19], [6.88, 7.07, 17.67], [4.65, 3.02, 17.67], [3.21, 0.89, 18.31], [0.64, 4.93, 18.31], [4.49, 4.93, 19.65], [7.05, 0.89, 19.65], [0.81, 3.02, 20.29], [3.04, 7.07, 20.29], [6.88, 5.07, 20.77], [4.65, 1.02, 20.77], [3.21, 3.16, 21.41], [0.64, 7.21, 21.41], [4.49, 7.21, 22.75], [7.05, 3.16, 22.75], [0.81, 1.02, 23.39], [3.04, 5.07, 23.39], [6.88, 7.07, 23.87], [4.65, 3.02, 23.87], [3.21, 0.89, 24.51], [0.64, 4.93, 24.51], [4.46, 4.85, 25.88], [7.14, 0.98, 25.81], [0.88, 3.09, 26.52], [2.92, 7.06, 26.44], [7.0, 5.2, 27.08], [4.72, 0.98, 26.79], [3.28, 2.98, 27.64], [0.72, 7.47, 27.78], [4.96, 6.81, 28.2], [6.79, 3.23, 29.23], [1.66, 3.09, 29.77], [4.42, 5.77, 30.56], [0.61, 0.65, 30.45], [4.34, 3.27, 30.44], [4.44, 0.5, 30.42], [0.62, 5.8, 30.44], [4.45, 0.47, 43.45], [6.37, 1.82, 42.15], [4.45, 0.47, 40.84], [6.37, 1.82, 39.54], [4.45, 0.47, 38.24], [6.37, 1.82, 36.94], [4.45, 0.47, 35.64], [6.37, 1.82, 34.34], [4.45, 0.47, 33.03], [6.37, 1.82, 31.73], [0.6, 0.47, 43.45], [2.53, 1.82, 42.15], [0.6, 0.47, 40.84], [2.53, 1.82, 39.54], [0.6, 0.47, 38.24], [2.53, 1.82, 36.94], [0.6, 0.47, 35.64], [2.53, 1.82, 34.34], [0.6, 0.47, 33.03], [2.53, 1.82, 31.73], [4.45, 3.17, 43.45], [6.37, 4.52, 42.15], [4.45, 3.17, 40.84], [6.37, 4.52, 39.54], [4.45, 3.17, 38.24], [6.37, 4.52, 36.94], [4.45, 3.17, 35.64], [6.37, 4.52, 34.34], [4.45, 3.17, 33.03], [6.37, 4.52, 31.73], [0.6, 3.17, 43.45], [2.53, 4.52, 42.15], [0.6, 3.17, 40.84], [2.53, 4.52, 39.54], [0.6, 3.17, 38.24], [2.53, 4.52, 36.94], [0.6, 3.17, 35.64], [2.53, 4.52, 34.34], [0.6, 3.17, 33.03], [2.53, 4.52, 31.73], [4.45, 5.87, 43.45], [6.37, 7.22, 42.15], [4.45, 5.87, 40.84], [6.37, 7.22, 39.54], [4.45, 5.87, 38.24], [6.37, 7.22, 36.94], [4.45, 5.87, 35.64], [6.37, 7.22, 34.34], [4.45, 5.87, 33.03], [6.37, 7.22, 31.73], [0.6, 5.87, 43.45], [2.53, 7.22, 42.15], [0.6, 5.87, 40.84], [2.53, 7.22, 39.54], [0.6, 5.87, 38.24], [2.53, 7.22, 36.94], [0.6, 5.87, 35.64], [2.53, 7.22, 34.34], [0.6, 5.87, 33.03], [2.53, 7.22, 31.73]], "relaxed_positions_A": [[4.52, 4.88, 6.95], [7.01, 0.85, 6.96], [0.89, 2.4, 8.28], [2.95, 6.44, 8.27], [6.51, 5.24, 8.61], [5.02, 1.19, 8.62], [3.3, 3.21, 8.91], [0.54, 7.26, 8.91], [4.5, 7.26, 10.35], [7.04, 3.21, 10.35], [0.8, 1.01, 11.01], [3.04, 5.05, 11.01], [6.89, 7.06, 11.46], [4.65, 3.01, 11.46], [3.21, 0.89, 12.12], [0.64, 4.93, 12.12], [4.49, 4.93, 13.45], [7.05, 0.89, 13.45], [0.81, 3.02, 14.09], [3.04, 7.07, 14.09], [6.88, 5.07, 14.58], [4.65, 1.02, 14.58], [3.21, 3.16, 15.22], [0.64, 7.21, 15.22], [4.49, 7.21, 16.55], [7.05, 3.16, 16.55], [0.81, 1.02, 17.19], [3.04, 5.07, 17.19], [6.88, 7.07, 17.67], [4.65, 3.02, 17.67], [3.21, 0.89, 18.31], [0.64, 4.93, 18.31], [4.49, 4.93, 19.65], [7.05, 0.89, 19.65], [0.81, 3.02, 20.29], [3.04, 7.07, 20.29], [6.88, 5.07, 20.77], [4.65, 1.02, 20.77], [3.21, 3.16, 21.41], [0.64, 7.21, 21.41], [4.49, 7.21, 22.75], [7.05, 3.16, 22.75], [0.81, 1.02, 23.39], [3.04, 5.07, 23.39], [6.88, 7.07, 23.87], [4.65, 3.02, 23.87], [3.21, 0.89, 24.51], [0.64, 4.93, 24.51], [4.48, 4.87, 25.84], [7.14, 0.96, 25.81], [0.91, 3.07, 26.45], [2.96, 7.05, 26.42], [6.96, 5.22, 27.09], [4.71, 1.0, 26.79], [3.31, 3.02, 27.59], [0.75, 7.46, 27.75], [4.96, 6.88, 28.25], [6.81, 3.19, 29.14], [1.68, 3.12, 29.74], [4.38, 5.81, 30.56], [0.62, 0.63, 30.33], [4.29, 3.26, 30.36], [4.42, 0.49, 30.45], [0.63, 5.73, 30.4], [4.45, 0.47, 43.53], [6.38, 1.81, 42.23], [4.45, 0.47, 40.93], [6.38, 1.81, 39.62], [4.45, 0.47, 38.32], [6.38, 1.81, 37.02], [4.46, 0.46, 35.72], [6.36, 1.83, 34.35], [4.46, 0.43, 33.2], [6.39, 1.82, 31.65], [0.61, 0.47, 43.53], [2.53, 1.81, 42.23], [0.61, 0.47, 40.93], [2.53, 1.81, 39.62], [0.61, 0.47, 38.32], [2.53, 1.81, 37.02], [0.61, 0.48, 35.71], [2.54, 1.82, 34.39], [0.59, 0.51, 33.14], [2.48, 1.81, 31.71], [4.45, 3.16, 43.53], [6.38, 4.51, 42.23], [4.45, 3.16, 40.93], [6.38, 4.51, 39.62], [4.45, 3.16, 38.32], [6.38, 4.51, 37.02], [4.46, 3.18, 35.7], [6.39, 4.52, 34.34], [4.44, 3.14, 33.15], [6.27, 4.47, 31.63], [0.61, 3.16, 43.53], [2.53, 4.51, 42.23], [0.61, 3.16, 40.93], [2.53, 4.51, 39.62], [0.61, 3.16, 38.32], [2.53, 4.51, 37.02], [0.6, 3.16, 35.68], [2.52, 4.52, 34.4], [0.6, 3.14, 33.1], [2.56, 4.5, 31.76], [4.45, 5.86, 43.53], [6.38, 7.21, 42.23], [4.45, 5.86, 40.93], [6.38, 7.21, 39.62], [4.45, 5.86, 38.32], [6.38, 7.21, 37.02], [4.46, 5.84, 35.73], [6.39, 7.21, 34.39], [4.46, 5.91, 33.18], [6.48, 7.21, 31.67], [0.61, 5.86, 43.53], [2.53, 7.21, 42.23], [0.61, 5.86, 40.93], [2.53, 7.21, 39.62], [0.61, 5.86, 38.32], [2.53, 7.21, 37.02], [0.6, 5.87, 35.74], [2.51, 7.21, 34.4], [0.6, 5.85, 33.17], [2.47, 7.22, 31.71]], "largest_force_eV_per_A": 0.042}, "notes_on_the_results": {"warnings": ["The Fermi level has reached r²SCAN's own valence band, whose carriers hold it back, so the barriers are less sure. The edges are read just behind the relaxed atoms.", "The joined cell has rearranged, moving an atom of Zn in ZnSb by 2.3 Å, and another search could end elsewhere.", "The comparison with measurements had no search of the whole zone, and took every spin–orbit shift from r²SCAN, so it doesn't test how the edges of ZnSb are found here."]}, "run_times": ["structure search with the learned potential PET-MAD and D3 (124 atoms): 289 s on 16 vCPUs (AMD EPYC).", "r²SCAN+rVV10 potentials and edges of a bulk crystal in our DFT code (16 atoms): 7 s on 16 vCPUs (AMD EPYC).", "HSE06 band edges of a bulk crystal in our DFT code (16 atoms): 23 s on 16 vCPUs (AMD EPYC).", "r²SCAN+rVV10 relaxation of a slab in our DFT code, 3 runs (64 to 124 atoms): 41 to 3,766 s each on 16 vCPUs (AMD EPYC, Intel Xeon).", "r²SCAN+rVV10 single point of a slab in our DFT code, 2 runs (124 atoms): 549 to 2,643 s each on 60 vCPUs (AMD EPYC, Intel Xeon).", "r²SCAN+rVV10 single point of a slab in our DFT code, 3 runs (60 to 64 atoms): 41 to 247 s each on 16 vCPUs (AMD EPYC, Intel Xeon).", "r²SCAN+rVV10 relaxation of a slab in our DFT code, 2 runs (60 atoms): 128 to 334 s each on 16 vCPUs (AMD EPYC).", "HSE06 band edges of ZnSb, at listed points and over the zone, in our DFT code (16 atoms): 21 s on 16 vCPUs (AMD EPYC)."]}